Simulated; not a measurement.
{"series": "Selective deposition: MoO₂Cl₂ [dichlorodioxomolybdenum] on a layer of MeSH [methanethiol] on each surface", "what_changes": "the surface", "about": "These values are gathered from the members' own records, and the series may have further members that aren't given here. A pair of members is compared in the methods that have both. The methods disagree on it if two put it in opposite orders, each by more than any stated margin, and it's otherwise too close to tell if one is within that margin. Signs are counted likewise. A percentage is null where the mean size is within the margin. Agreement between methods doesn't show that they're right.", "quantities": [{"quantity": "the whole precursor's adsorption energy on the full layer, in eV", "methods_and_checks": ["Plane-wave PAW DFT on slabs in the DFT code. Learned potentials proposed the structures, r²SCAN+rVV10 converged them, and any other method is a single point on those. Energies have no zero-point terms. Each member has the fastest of its searched reactions, by transition-state theory at 250 °C and 10 Pa, so the sort can change along the series. A product can fall back until its by-product leaves, or until a further step uses it up, which is assumed to take a second. An H atom that splits off an arriving molecule on a metal is assumed not to return. The layer is one packing in a small periodic cell, on an ideal slab, and a missing molecule repeats in every cell. A real layer has a range of gaps, and boundaries and dirt, and can spread aside to make room. A co-reactant can also change it, as by hydrolysing a silane's remaining ligands. So these numbers don't say whether a real film grows. No barrier in a layer has been checked against a measurement. Forty cases on layers were searched again, from another seed and with twice the effort. In r²SCAN+rVV10, 76 bound states moved by 0.06 eV on average (5% of the binding), and three were lower by 0.2 to 0.9 eV. 126 reactions' tops moved by 0.15 eV (13% of their mean distance from the gas's level): 12 were lower by 0.2 to 1.3 eV, and 14 higher by 0.2 to 1.0. So the fastest rate at 250 °C moved over a hundredfold on 17 of 75 faces. Both searches share their potentials and their rules for sites, and can miss the same path. These are calculated steps on ideal slabs, and no forecast of whether or where a film grows, even where the methods agree. A rule that we built on such steps called 22 of 50 published cases of selective deposition rightly (44%), where always saying “no selectivity” gets 25."], "members": [{"member": "amorphous Al₂O₃ with 7.2 OH per nm²", "r²SCAN+rVV10": -1.14, "rev-vdW-DF2": -0.98, "optB88-vdW": -1.16, "HSE06-D3(BJ)": -1.4}, {"member": "bare Mo(110)", "note": "It's held by a transfer of charge, with no bond, and so this depends on its coverage.", "r²SCAN+rVV10": -1.19, "rev-vdW-DF2": -0.98, "optB88-vdW": -1.15}]}, {"quantity": "the energy of the fastest reaction's top on the full layer, from the reactants, in eV", "methods_and_checks": ["Plane-wave PAW DFT on slabs in the DFT code. Learned potentials proposed the structures, r²SCAN+rVV10 converged them, and any other method is a single point on those. Energies have no zero-point terms. Each member has the fastest of its searched reactions, by transition-state theory at 250 °C and 10 Pa, so the sort can change along the series. A product can fall back until its by-product leaves, or until a further step uses it up, which is assumed to take a second. An H atom that splits off an arriving molecule on a metal is assumed not to return. The layer is one packing in a small periodic cell, on an ideal slab, and a missing molecule repeats in every cell. A real layer has a range of gaps, and boundaries and dirt, and can spread aside to make room. A co-reactant can also change it, as by hydrolysing a silane's remaining ligands. So these numbers don't say whether a real film grows. No barrier in a layer has been checked against a measurement. Forty cases on layers were searched again, from another seed and with twice the effort. In r²SCAN+rVV10, 76 bound states moved by 0.06 eV on average (5% of the binding), and three were lower by 0.2 to 0.9 eV. 126 reactions' tops moved by 0.15 eV (13% of their mean distance from the gas's level): 12 were lower by 0.2 to 1.3 eV, and 14 higher by 0.2 to 1.0. So the fastest rate at 250 °C moved over a hundredfold on 17 of 75 faces. Both searches share their potentials and their rules for sites, and can miss the same path. These are calculated steps on ideal slabs, and no forecast of whether or where a film grows, even where the methods agree. A rule that we built on such steps called 22 of 50 published cases of selective deposition rightly (44%), where always saying “no selectivity” gets 25."], "members": [{"member": "amorphous Al₂O₃ with 7.2 OH per nm²", "note": "[CH₃S]* + MoO₂Cl₂ → Cl* + [CH₃S]MoO₂Cl, where the inhibitor's group is in square brackets.", "r²SCAN+rVV10": -0.33, "rev-vdW-DF2": -0.26, "optB88-vdW": -0.43, "HSE06-D3(BJ)": -0.47}, {"member": "bare Mo(110)", "note": "MoO₂Cl₂ → MoOCl₂* + O*. Its top is a constrained structure, and no saddle.", "r²SCAN+rVV10": -0.49, "optB88-vdW": -0.28}]}, {"quantity": "the whole precursor's adsorption energy on the layer with one molecule missing, in eV", "methods_and_checks": ["Plane-wave PAW DFT on slabs in the DFT code. Learned potentials proposed the structures, r²SCAN+rVV10 converged them, and any other method is a single point on those. Energies have no zero-point terms. Each member has the fastest of its searched reactions, by transition-state theory at 250 °C and 10 Pa, so the sort can change along the series. A product can fall back until its by-product leaves, or until a further step uses it up, which is assumed to take a second. An H atom that splits off an arriving molecule on a metal is assumed not to return. The layer is one packing in a small periodic cell, on an ideal slab, and a missing molecule repeats in every cell. A real layer has a range of gaps, and boundaries and dirt, and can spread aside to make room. A co-reactant can also change it, as by hydrolysing a silane's remaining ligands. So these numbers don't say whether a real film grows. No barrier in a layer has been checked against a measurement. Forty cases on layers were searched again, from another seed and with twice the effort. In r²SCAN+rVV10, 76 bound states moved by 0.06 eV on average (5% of the binding), and three were lower by 0.2 to 0.9 eV. 126 reactions' tops moved by 0.15 eV (13% of their mean distance from the gas's level): 12 were lower by 0.2 to 1.3 eV, and 14 higher by 0.2 to 1.0. So the fastest rate at 250 °C moved over a hundredfold on 17 of 75 faces. Both searches share their potentials and their rules for sites, and can miss the same path. These are calculated steps on ideal slabs, and no forecast of whether or where a film grows, even where the methods agree. A rule that we built on such steps called 22 of 50 published cases of selective deposition rightly (44%), where always saying “no selectivity” gets 25."], "members": [{"member": "amorphous Al₂O₃ with 7.2 OH per nm²", "r²SCAN+rVV10": -1.36, "rev-vdW-DF2": -1.2, "optB88-vdW": -1.37, "HSE06-D3(BJ)": -1.63}, {"member": "bare Mo(110)", "r²SCAN+rVV10": -2.63, "rev-vdW-DF2": -2.13, "optB88-vdW": -2.2}]}, {"quantity": "the energy of the fastest reaction's top on the layer with one molecule missing, from the reactants, in eV", "methods_and_checks": ["Plane-wave PAW DFT on slabs in the DFT code. Learned potentials proposed the structures, r²SCAN+rVV10 converged them, and any other method is a single point on those. Energies have no zero-point terms. Each member has the fastest of its searched reactions, by transition-state theory at 250 °C and 10 Pa, so the sort can change along the series. A product can fall back until its by-product leaves, or until a further step uses it up, which is assumed to take a second. An H atom that splits off an arriving molecule on a metal is assumed not to return. The layer is one packing in a small periodic cell, on an ideal slab, and a missing molecule repeats in every cell. A real layer has a range of gaps, and boundaries and dirt, and can spread aside to make room. A co-reactant can also change it, as by hydrolysing a silane's remaining ligands. So these numbers don't say whether a real film grows. No barrier in a layer has been checked against a measurement. Forty cases on layers were searched again, from another seed and with twice the effort. In r²SCAN+rVV10, 76 bound states moved by 0.06 eV on average (5% of the binding), and three were lower by 0.2 to 0.9 eV. 126 reactions' tops moved by 0.15 eV (13% of their mean distance from the gas's level): 12 were lower by 0.2 to 1.3 eV, and 14 higher by 0.2 to 1.0. So the fastest rate at 250 °C moved over a hundredfold on 17 of 75 faces. Both searches share their potentials and their rules for sites, and can miss the same path. These are calculated steps on ideal slabs, and no forecast of whether or where a film grows, even where the methods agree. A rule that we built on such steps called 22 of 50 published cases of selective deposition rightly (44%), where always saying “no selectivity” gets 25."], "members": [{"member": "amorphous Al₂O₃ with 7.2 OH per nm²", "note": "[CH₃S]* + MoO₂Cl₂ → Cl* + [CH₃S]MoO₂Cl, where the inhibitor's group is in square brackets.", "r²SCAN+rVV10": -0.39, "rev-vdW-DF2": -0.3, "optB88-vdW": -0.43, "HSE06-D3(BJ)": -0.54}, {"member": "bare Mo(110)", "note": "MoO₂Cl₂ → MoOCl₂* + O*. Somewhere on its path inhibitors have moved across the face, with no barrier calculated for that.", "r²SCAN+rVV10": -2.74, "rev-vdW-DF2": -2.23, "optB88-vdW": -2.18}], "agreement": {"margin": 0.1, "all methods": {"on_each_member's_sign": {"agree": 2, "disagree": 0}, "on_each_pair's_order": {"agree": 1, "disagree": 0}}, "rev-vdW-DF2 against r²SCAN+rVV10": {"on_each_member's_sign": {"agree": 2, "disagree": 0}, "on_each_pair's_order": {"agree": 1, "disagree": 0}, "mean_difference": 0.3, "mean_absolute_difference_as_percent_of_the_mean_size": 19.2, "mean_absolute_difference_in_changes_between_members_as_percent_of_their_mean_size": 17.9}, "optB88-vdW against r²SCAN+rVV10": {"on_each_member's_sign": {"agree": 2, "disagree": 0}, "on_each_pair's_order": {"agree": 1, "disagree": 0}, "mean_difference": 0.26, "mean_absolute_difference_as_percent_of_the_mean_size": 19.2, "mean_absolute_difference_in_changes_between_members_as_percent_of_their_mean_size": 25.5}}}]}